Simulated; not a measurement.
{"formula": "Cs4SrF6", "space_group": "R-3c", "property": "effective masses", "method": {"name": "r²SCAN without spin–orbit coupling or phonons, as the bare bands' conductivity masses, averaged over each edge's carriers at 300 K", "program": "The DFT code and BoltzTraP2 26.3.1", "known_error": "We have no test on bands as narrow as its holes', whose masses depend strongly on the functional, and whose real carriers often hop as small polarons, while in our tests the electrons' masses of 12 semiconductors were 8% off HSE06's."}, "notes": ["A carrier's mass is the harmonic mean over directions.", "The distance to the next band is the least at one k-point, among the states within 0.1 eV of the edge.", "The remaining notes are on the crystal's structure and ground state.", "The gap of a halide in r²SCAN is typically 25 to 35% too narrow, by our tests."], "values": {"electron_mass_mₑ": 0.52, "electron_masses_by_direction_mₑ": {"in the ab plane": 0.51, "along c": 0.55}, "electron_density_of_states_mass_mₑ": 0.51, "effective_density_of_conduction_states_at_300_K_per_cm3": 9.2e+18, "conduction_bottom_at": "Γ", "distance_to_the_next_conduction_band_eV": 0.65, "hole_mass_mₑ": 6.3, "hole_masses_by_direction_mₑ": {"in the ab plane": 21, "along c": 2.6}, "hole_density_of_states_mass_mₑ": 5.9, "effective_density_of_valence_states_at_300_K_per_cm3": 3.6e+20, "valence_top_at": "Γ", "distance_to_the_next_valence_band_eV": 0.0}, "structure": {"cell": {"a": 11.428, "c": 14.395}, "sites": [["Cs", "6a", 0, 0, 0.25], ["Cs", "18e", 0.3588, 0, 0.25], ["Sr", "6b", 0, 0, 0], ["F", "36f", 0.0224, 0.181, 0.402]], "relaxed_in": "r²SCAN", "starting_structure": "a guess, made by putting other elements into a known structure and scaling its cell"}, "ground_state": {"method": "r²SCAN", "program": "dft", "energy_above_hull_meV_per_atom": 27, "magnetic_order": "none"}, "run_times": {"this_property": ["r²SCAN single point with band energies, 5 runs (22 atoms, 3×3×3 k-mesh): from 11 s (bands at 16 k-points) to 55 s (bands at 320 k-points) on 16 vCPUs (Intel Xeon), summing to 2.9 min.", "BoltzTraP2, band interpolation and Boltzmann transport (22 atoms, 22 bands, 281 irreducible k-points): 5 s on 4 vCPUs (Intel Xeon).", "Together these used 46 vCPU-minutes."]}}